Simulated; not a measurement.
{"series": "Ordered monolayers: R = 11-aminoundecyl; bare Pt(111); 5.00 molecules per nm²", "what_changes": "the head", "about": "These values are gathered from the members' own records, and the series may have further members that aren't given here. A pair of members is compared in the methods that have both. The methods disagree on it if two put it in opposite orders, each by more than any stated margin, and it's otherwise too close to tell if one is within that margin. Signs are counted likewise. A percentage is null where the mean size is within the margin. Agreement between methods doesn't show that they're right.", "quantities": [{"quantity": "the energy of the equation, per molecule, in eV", "methods_and_checks": ["Plane-wave PAW DFT in VASP 6.6.1, at 0 K with no vibrations. rev-vdW-DF2 relaxed the structures, and r²SCAN+rVV10, optB88-vdW and BEEF-vdW are single points on those. These calculations missed our marks against measured monolayers, as their changes of work function are off by 69 to 87%, mostly too negative, and their energies are unchecked. A second, harder search of 55 random layers found a packing over 0.1 eV lower for 3 of them, by up to 0.3 eV (16%). It moved their changes of work function, which depend strongly on the packing, by about 0.14 eV (12%) on average, and by up to 1.6 eV."], "members": [{"member": "R–COOH → RCOO* + ½ H₂", "rev-vdW-DF2": -1.18, "r²SCAN+rVV10": -1.36, "optB88-vdW": -1.65, "BEEF-vdW": -0.58}, {"member": "R–PO(OH)₂ → RPO₃H* + ½ H₂", "note": "One of the face's Pt has moved by 1.0 Å under the layer, and the values include that change of the face.", "rev-vdW-DF2": -1.73, "r²SCAN+rVV10": -2.03, "optB88-vdW": -2.28, "BEEF-vdW": -0.85}, {"member": "R–SH → RS* + ½ H₂", "rev-vdW-DF2": -2.37, "r²SCAN+rVV10": -2.54, "optB88-vdW": -2.69, "BEEF-vdW": -1.62}], "agreement": {"margin": 0.1, "all methods": {"on_each_member's_sign": {"agree": 3, "disagree": 0}, "on_each_pair's_order": {"agree": 3, "disagree": 0}}, "r²SCAN+rVV10 against rev-vdW-DF2": {"on_each_member's_sign": {"agree": 3, "disagree": 0}, "on_each_pair's_order": {"agree": 3, "disagree": 0}, "mean_difference": -0.217, "mean_absolute_difference_as_percent_of_the_mean_size": 12.3, "mean_absolute_difference_in_changes_between_members_as_percent_of_their_mean_size": 10.9}, "optB88-vdW against rev-vdW-DF2": {"on_each_member's_sign": {"agree": 3, "disagree": 0}, "on_each_pair's_order": {"agree": 3, "disagree": 0}, "mean_difference": -0.447, "mean_absolute_difference_as_percent_of_the_mean_size": 25.4, "mean_absolute_difference_in_changes_between_members_as_percent_of_their_mean_size": 19.3}, "BEEF-vdW against rev-vdW-DF2": {"on_each_member's_sign": {"agree": 3, "disagree": 0}, "on_each_pair's_order": {"agree": 3, "disagree": 0}, "mean_difference": 0.743, "mean_absolute_difference_as_percent_of_the_mean_size": 42.2, "mean_absolute_difference_in_changes_between_members_as_percent_of_their_mean_size": 23.5}}}, {"quantity": "the change of work function, in eV", "methods_and_checks": ["Plane-wave PAW DFT in VASP 6.6.1, at 0 K with no vibrations. rev-vdW-DF2 relaxed the structures, and r²SCAN+rVV10, optB88-vdW and BEEF-vdW are single points on those. These calculations missed our marks against measured monolayers, as their changes of work function are off by 69 to 87%, mostly too negative, and their energies are unchecked. A second, harder search of 55 random layers found a packing over 0.1 eV lower for 3 of them, by up to 0.3 eV (16%). It moved their changes of work function, which depend strongly on the packing, by about 0.14 eV (12%) on average, and by up to 1.6 eV."], "members": [{"member": "R–COOH → RCOO* + ½ H₂", "rev-vdW-DF2": -2.31, "r²SCAN+rVV10": -2.31, "optB88-vdW": -2.25, "BEEF-vdW": -2.1}, {"member": "R–PO(OH)₂ → RPO₃H* + ½ H₂", "note": "One of the face's Pt has moved by 1.0 Å under the layer, and the values include that change of the face.", "rev-vdW-DF2": -3.25, "r²SCAN+rVV10": -3.2, "optB88-vdW": -3.18, "BEEF-vdW": -3.0}, {"member": "R–SH → RS* + ½ H₂", "rev-vdW-DF2": -2.84, "r²SCAN+rVV10": -2.83, "optB88-vdW": -2.79, "BEEF-vdW": -2.63}], "agreement": {"margin": 0.3, "all methods": {"on_each_member's_sign": {"agree": 3, "disagree": 0}, "on_each_pair's_order": {"agree": 3, "disagree": 0}}, "r²SCAN+rVV10 against rev-vdW-DF2": {"on_each_member's_sign": {"agree": 3, "disagree": 0}, "on_each_pair's_order": {"agree": 3, "disagree": 0}, "mean_difference": 0.02, "mean_absolute_difference_as_percent_of_the_mean_size": 0.7, "mean_absolute_difference_in_changes_between_members_as_percent_of_their_mean_size": 5.3}, "optB88-vdW against rev-vdW-DF2": {"on_each_member's_sign": {"agree": 3, "disagree": 0}, "on_each_pair's_order": {"agree": 3, "disagree": 0}, "mean_difference": 0.06, "mean_absolute_difference_as_percent_of_the_mean_size": 2.1, "mean_absolute_difference_in_changes_between_members_as_percent_of_their_mean_size": 2.1}, "BEEF-vdW against rev-vdW-DF2": {"on_each_member's_sign": {"agree": 3, "disagree": 0}, "on_each_pair's_order": {"agree": 3, "disagree": 0}, "mean_difference": 0.223, "mean_absolute_difference_as_percent_of_the_mean_size": 8.0, "mean_absolute_difference_in_changes_between_members_as_percent_of_their_mean_size": 4.3}}}]}